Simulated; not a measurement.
{"material": "I4/mmm NbPd₃(112) on F-43m BN(110)", "family": "metals on semiconductors and insulators", "design": {"substrate": "BN F-43m", "film": "NbPd3", "fit": 1}, "method": "One abrupt interface between two stoichiometric slabs in vacuum, at 0 K, with the film strained to the substrate. Indices are on the axes of each space group's standard setting. Each crystal was relaxed beforehand in r²SCAN+rVV10 in VASP. The learned potential PET-MAD ranked its faces and endings, and with D3 chose the arrangement, and but for magnetic metals and some other magnets set the film's thinning and inner displacements and each slab's far face, which DFT holds as they are. r²SCAN+rVV10 in our DFT code (PAW, 480 eV, dipole correction) relaxed up to 6 Å on each side of the interface, and the same atoms of each slab alone, for up to three pairs of endings. The values are those of the pair with the highest work of separation less the cost of its two cuts, which is the potential's less what the bare slabs gain in DFT. Band edges are those of the unstrained bulk crystals in HSE06, plus any spin–orbit shift from r²SCAN in VASP, lined up by the atoms' potentials in each slab's middle, and followed to the interface along any field there.", "check_against_measurements": {"summary": "The barriers were compared with published measurements on 249 pairs, whatever face was measured and with a pair's two barriers related by its measured gap, and were 0.45 eV off for electrons and 0.53 for holes (root mean square), with the largest misses on wide gaps. Their differences between two substrates under one metal beat predicting none, though for electrons only narrowly without the gaps of over 5 eV, but those between two metals on one substrate didn't: they were 0.44 eV off against 0.38, though 70% of those measured at 0.2 eV or more had the right sign. The works were compared with those of 62 pairs, mostly from liquid drops on ceramics or glass and then raised by 28% (the median by which the solid metals' calculated surface energies exceed their liquids' measured surface tensions), and were 0.76 J/m² too high on average, most of all on nitrides, SiC and diamond, and their differences were worse than predicting none (1.04 against 0.54 J/m²). The dipole is unchecked. Where two metals' barriers were calculated to differ by 0.65 eV or more, the measured difference was typically a third of that, so a ranking of metals is the calculation's, and may not hold in real contacts. The 25 electron barriers that were calculated at 0.6 eV or less, with 1.5 eV or more for holes, were 0.5 eV too low on average. About a fifth of the library was added after this comparison: most of its magnets, ordered alloys and semimetals, every crystal of over 24 atoms, and those with Pr, Nd or a noble gas. Eleven electron barriers with those metals, seven of them Cr's, were then 0.77 eV off, or 0.43 without Cr on BN, which was 2.2 eV too low. Three more were stopped unfinished.", "properties": {"electron barrier": {"bar": "missed, with an error in a change of substrate of 0.63 eV, against a bar of 0.40 and 1.31 for predicting no change", "least_change_taken_as_resolved": "0.65 eV"}, "hole barrier": {"bar": "missed, with an error in a change of substrate of 0.80 eV, against a bar of 0.40 and 1.71 for predicting no change", "least_change_taken_as_resolved": "0.8 eV"}}, "failed": {"a barrier's change between two metals on one substrate": "an error of 0.44 eV, against a bar of 0.40 and 0.38 for predicting no change", "work of separation": "an error in a change of 1.04 J/m², against a bar of 0.45 and 0.54 for predicting no change"}}, "known_limit": "Against measurements of liquid metals on crystals with a gap, this method's works of separation did worse than predicting no change. They are those of ideal, clean faces, and can be many times the measured ones, above all on diamond, SiC and nitrides. Our DFT code often warns that a k-mesh, which is shifted off Γ, lacks the crystal's symmetry. For 107 bulk crystals with that warning, the HSE06 gaps were within 0.1 eV of VASP's. Its effect on the slabs is untested.", "warnings": ["Nothing tests how far the two crystals would react in time, or whether this interface could be grown. Other faces, endings or oxygen contents can give very different values."], "substrate": {"formula": "BN", "space_group": "F-43m", "lattice_lengths_A": [3.611, 3.611, 3.611], "face": "(110)", "cells_in_the_ending": 1, "outer_planes_before_relaxing": "BN, BN at 1.3 Å, BN at 2.6 Å", "on_the_relaxed_bare_face": "each element's outermost atom lies at a depth of 0.0 Å for N and 0.2 Å for B", "hse06_gap_eV": 5.79, "r2scan_rvv10_gap_without_spin_orbit_coupling_eV": 4.96, "spin_orbit_coupling_included": false, "bare_ionisation_energy_eV": 7.96, "bare_electron_affinity_eV": 2.17}, "film": {"formula": "NbPd3", "space_group": "I4/mmm", "lattice_lengths_A": [3.896, 3.896, 7.995], "face": "(112)", "cells_in_the_ending": 1, "outer_planes_before_relaxing": "NbPd₃, NbPd₃ at 2.3 Å", "on_the_relaxed_bare_face": "each element's outermost atom lies at a depth of 0.0 Å for Pd and 0.2 Å for Nb", "note": "The lattice lengths are the unstrained crystal's, and the bare levels the strained film's.", "bare_work_function_eV": 4.88}, "fit": "3 cells of NbPd₃(112) on 9 of BN(110), with [1-31] along [1-10], in 83.0 Å² and 270 atoms; the film is strained by +4.4% and −1.0% in the plane and −1.0% along its normal", "values": {"electron_barrier_eV": 2.94, "hole_barrier_eV": 2.85, "work_of_separation_J_per_m2": 1.89, "shortest_distance_across_A": 2.13, "interface_dipole_eV": -0.22}, "standard_errors": {}, "definitions": {"electron_barrier_eV": "The substrate's conduction edge less the Fermi level.", "hole_barrier_eV": "The Fermi level less the substrate's valence edge.", "work_of_separation_J_per_m2": "The energy to part the interface into two relaxed slabs, with the film still strained.", "shortest_distance_across_A": "The shortest distance between an atom of the substrate and one of the film.", "interface_dipole_eV": "How far joining raises the film's levels against the substrate's, from where a common vacuum level puts them."}, "search": ["the learned potential PET-MAD, with D3's dispersion, relaxed 32 placings, and has a work of separation of 2.00 J/m² for this one", "BN ends, before relaxing and in one cell of its face, in BN, BN at 1.3 Å, BN at 2.6 Å", "NbPd₃ ends, before relaxing and in one cell of its face, in NbPd₃, NbPd₃ at 2.3 Å"], "other_endings": [], "bonding": "shortest distance across 2.13 Å (Nb–N, the film's atom first); contacts within 1.17 times their covalent radii and 0.7 Å of both atoms' shortest: Nb–N 4.8 per nm² at 2.13–2.42 Å, Pd–N 6.0 per nm² at 2.15–2.30 Å, Pd–B 8.4 per nm² at 2.18–2.58 Å, Nb–B 4.8 per nm² at 2.32–2.74 Å", "structure": {"cell_A": [[-7.659, 0.0, 0.0], [-2.553, -10.832, 0.0], [0.0, 0.0, 40.32]], "symbols": "B N B N B N B N B N B N B N B N B N B N B N B N B N B N B N B N B N B N B N B N B N B N B N B N B N B N B N B N B N B N B N B N B N B N B N B N B N B N B N B N B N B N B N B N B N B N B N B N B N B N B N B N B N B N B N B N B N B N B N B N B N B N B N B N B N B N B N B N B N B N B N B N B N B N B N B N B N B N B N B N B N B N B N B N B N B N B N B N B N B N B N B N B N B N B N B N B N B N B N Nb Pd Pd Pd Nb Pd Pd Pd Nb Pd Pd Pd Nb Pd Pd Pd Nb Pd Pd Pd Nb Pd Pd Pd Nb Pd Pd Pd Nb Pd Pd Pd Nb Pd Pd Pd Nb Pd Pd Pd Nb Pd Pd Pd Nb Pd Pd Pd Nb Pd Pd Pd Nb Pd Pd Pd Nb Pd Pd Pd Nb Pd Pd Pd Nb Pd Pd Pd Nb Pd Pd Pd", "substrate_atoms": 198, "positions_from_the_learned_potential_A": [[-7.66, -3.8, 7.41], [-6.38, -4.46, 7.19], [-6.38, -5.42, 8.42], [-7.66, -6.3, 8.43], [-7.66, -7.22, 9.76], [-6.38, -4.51, 9.74], [-6.38, -5.42, 11.01], [-7.66, -6.32, 11.01], [-7.66, -3.61, 12.29], [-6.38, -4.51, 12.29], [-6.38, -5.42, 13.56], [-7.66, -6.32, 13.56], [-7.66, -7.22, 14.84], [-6.38, -4.51, 14.84], [-6.38, -5.42, 16.12], [-7.66, -6.32, 16.12], [-7.66, -7.22, 17.36], [-6.38, -4.51, 17.38], [-6.38, -5.42, 18.65], [-7.66, -6.27, 18.63], [-7.64, -7.27, 19.73], [-6.41, -4.5, 19.88], [-7.66, -0.19, 7.41], [-6.38, -0.85, 7.19], [-6.38, -1.81, 8.42], [-7.66, -2.69, 8.43], [-7.66, -3.61, 9.76], [-6.38, -0.9, 9.74], [-6.38, -1.81, 11.01], [-7.66, -2.71, 11.01], [-7.66, -0.0, 12.29], [-6.38, -0.9, 12.29], [-6.38, -1.81, 13.56], [-7.66, -2.71, 13.56], [-7.66, -3.61, 14.84], [-6.38, -0.9, 14.84], [-6.38, -1.81, 16.12], [-7.66, -2.71, 16.12], [-7.66, -3.61, 17.37], [-6.38, -0.9, 17.39], [-6.39, -1.81, 18.65], [-7.66, -2.69, 18.67], [-7.67, -3.71, 19.8], [-6.4, -0.88, 19.9], [-5.11, -3.8, 7.41], [-3.83, -4.46, 7.19], [-3.83, -5.42, 8.42], [-5.11, -6.3, 8.43], [-5.11, -7.22, 9.76], [-3.83, -4.51, 9.74], [-3.83, -5.42, 11.01], [-5.11, -6.32, 11.01], [-5.11, -3.61, 12.29], [-3.83, -4.51, 12.29], [-3.83, -5.42, 13.56], [-5.11, -6.32, 13.56], [-5.11, -7.22, 14.84], [-3.83, -4.51, 14.84], [-3.83, -5.42, 16.12], [-5.11, -6.32, 16.12], [-5.1, -7.23, 17.37], [-3.83, -4.51, 17.4], [-3.84, -5.43, 18.68], [-5.1, -6.31, 18.69], [-5.08, -7.36, 19.82], [-3.85, -4.45, 19.92], [-5.11, -0.19, 7.41], [-3.83, -0.85, 7.19], [-3.83, -1.81, 8.42], [-5.11, -2.69, 8.43], [-5.11, -3.61, 9.76], [-3.83, -0.9, 9.74], [-3.83, -1.81, 11.01], [-5.11, -2.71, 11.01], [-5.11, -0.0, 12.29], [-3.83, -0.9, 12.29], [-3.83, -1.81, 13.56], [-5.11, -2.71, 13.56], [-5.11, -3.61, 14.84], [-3.83, -0.9, 14.84], [-3.83, -1.81, 16.12], [-5.11, -2.71, 16.12], [-5.11, -3.61, 17.37], [-3.83, -0.9, 17.39], [-3.84, -1.81, 18.66], [-5.12, -2.69, 18.67], [-5.16, -3.68, 19.84], [-3.83, -0.89, 19.89], [-7.66, -7.41, 7.41], [-6.38, -8.07, 7.19], [-6.38, -9.03, 8.42], [-7.66, -9.91, 8.43], [-5.11, -0.0, 9.76], [-6.38, -8.13, 9.74], [-6.38, -9.03, 11.01], [-7.66, -9.93, 11.01], [-7.66, -7.22, 12.29], [-6.38, -8.12, 12.29], [-6.38, -9.03, 13.56], [-7.66, -9.93, 13.56], [-5.11, 0.0, 14.84], [-6.38, -8.12, 14.84], [-6.38, -9.03, 16.12], [-7.66, -9.93, 16.12], [-5.1, -0.0, 17.37], [-6.38, -8.12, 17.39], [-6.39, -9.04, 18.68], [-7.66, -9.93, 18.68], [-5.11, -0.14, 19.82], [-6.4, -8.08, 19.91], [-2.55, -3.8, 7.41], [-1.28, -4.46, 7.19], [-8.94, -5.42, 8.42], [-2.55, -6.3, 8.43], [-2.55, -7.22, 9.76], [-1.28, -4.51, 9.74], [-8.94, -5.42, 11.01], [-2.55, -6.32, 11.01], [-2.55, -3.61, 12.29], [-1.28, -4.51, 12.29], [-8.94, -5.42, 13.56], [-2.55, -6.32, 13.56], [-2.55, -7.22, 14.84], [-1.28, -4.51, 14.84], [-1.28, -5.42, 16.12], [-2.55, -6.32, 16.12], [-2.55, -7.23, 17.38], [-1.28, -4.51, 17.39], [-1.28, -5.42, 18.66], [-2.55, -6.3, 18.69], [-2.52, -7.32, 19.86], [-1.29, -4.45, 19.87], [-2.55, -0.19, 7.41], [-1.28, -0.85, 7.19], [-1.28, -1.81, 8.42], [-2.55, -2.69, 8.43], [-2.55, -3.61, 9.76], [-1.28, -0.9, 9.74], [-1.28, -1.81, 11.01], [-2.55, -2.71, 11.01], [-2.55, -0.0, 12.29], [-1.28, -0.9, 12.29], [-1.28, -1.81, 13.56], [-2.55, -2.71, 13.56], [-2.55, -3.61, 14.84], [-1.28, -0.9, 14.84], [-1.28, -1.81, 16.12], [-2.55, -2.71, 16.12], [-2.56, -3.62, 17.37], [-1.28, -0.9, 17.39], [-1.28, -1.81, 18.66], [-2.56, -2.68, 18.67], [-2.56, -3.71, 19.78], [-1.27, -0.86, 19.9], [-5.11, -7.41, 7.41], [-3.83, -8.07, 7.19], [-3.83, -9.03, 8.42], [-5.11, -9.91, 8.43], [-2.55, -0.0, 9.76], [-3.83, -8.13, 9.74], [-3.83, -9.03, 11.01], [-5.11, -9.93, 11.01], [-5.11, -7.22, 12.29], [-3.83, -8.12, 12.29], [-3.83, -9.03, 13.56], [-5.11, -9.93, 13.56], [-2.55, 0.0, 14.84], [-3.83, -8.12, 14.84], [-3.83, -9.03, 16.12], [-5.11, -9.93, 16.12], [-5.11, -10.83, 17.38], [-3.83, -8.12, 17.39], [-3.82, -9.03, 18.67], [-5.1, -9.91, 18.69], [-2.57, -0.09, 19.86], [-3.79, -8.1, 19.9], [-2.55, -7.41, 7.41], [-8.94, -8.07, 7.19], [-8.94, -9.03, 8.42], [-2.55, -9.91, 8.43], [-7.66, -0.0, 9.76], [-8.94, -8.13, 9.74], [-8.94, -9.03, 11.01], [-2.55, -9.93, 11.01], [-2.55, -7.22, 12.29], [-8.94, -8.12, 12.29], [-8.94, -9.03, 13.56], [-2.55, -9.93, 13.56], [-7.66, 0.0, 14.84], [-8.94, -8.12, 14.84], [-8.94, -9.03, 16.12], [-2.55, -9.93, 16.12], [-10.21, -10.83, 17.37], [-8.93, -8.12, 17.39], [-8.91, -9.03, 18.67], [-2.54, -9.9, 18.68], [-7.65, -0.09, 19.79], [-8.88, -8.07, 19.89], [-5.17, -0.98, 32.91], [-3.07, -2.8, 33.13], [-7.2, -9.17, 33.06], [-2.47, -0.1, 33.08], [-8.8, -8.9, 30.94], [-6.62, -10.69, 30.84], [-4.72, -2.59, 30.83], [-6.83, -0.78, 30.85], [-6.35, -2.37, 28.61], [-0.82, -0.56, 28.61], [-8.27, -10.49, 28.62], [-3.58, -1.46, 28.62], [-9.92, -10.29, 26.4], [-5.25, -1.25, 26.4], [-2.49, -0.38, 26.38], [-7.16, -9.39, 26.39], [-4.07, -0.12, 24.14], [-8.84, -9.17, 24.13], [-6.87, -1.06, 24.16], [-4.75, -2.82, 24.16], [-0.94, -0.87, 22.02], [-6.45, -2.58, 21.74], [-3.66, -1.75, 21.92], [-8.24, -10.69, 21.99], [-4.32, -8.2, 32.91], [-9.88, -10.02, 33.13], [-3.79, -5.55, 33.06], [-9.27, -7.32, 33.08], [-5.39, -5.29, 30.94], [-3.21, -7.08, 30.84], [-3.87, -9.81, 30.83], [-5.98, -8.0, 30.85], [-5.5, -9.59, 28.61], [-7.62, -7.78, 28.61], [-4.87, -6.88, 28.62], [-2.73, -8.68, 28.62], [-6.54, -6.68, 26.43], [-4.4, -8.48, 26.41], [-9.27, -7.58, 26.37], [-3.73, -5.78, 26.41], [-3.2, -7.38, 24.16], [-5.39, -5.58, 24.21], [-6.03, -8.29, 24.18], [-3.89, -10.08, 24.2], [-7.69, -8.07, 21.83], [-5.54, -9.87, 21.92], [-2.87, -9.04, 21.91], [-4.91, -7.07, 22.05], [-8.58, -4.59, 32.91], [-6.47, -6.41, 33.13], [-8.05, -1.94, 33.06], [-5.87, -3.71, 33.08], [-1.99, -1.68, 30.94], [-7.47, -3.47, 30.84], [-8.13, -6.2, 30.83], [-2.58, -4.39, 30.85], [-2.1, -5.98, 28.61], [-4.22, -4.17, 28.61], [-1.47, -3.27, 28.62], [-6.98, -5.07, 28.62], [-3.13, -3.07, 26.42], [-8.63, -4.87, 26.38], [-5.88, -3.97, 26.39], [-8.0, -2.16, 26.38], [-7.4, -3.73, 24.09], [-2.02, -2.02, 24.12], [-2.63, -4.68, 24.17], [-8.12, -6.44, 24.11], [-4.26, -4.44, 22.03], [-2.2, -6.31, 21.9], [-6.96, -5.34, 21.91], [-1.51, -3.55, 21.92]], "relaxed_positions_A": [[-7.66, -3.8, 7.41], [-6.38, -4.46, 7.19], [-6.38, -5.42, 8.42], [-7.66, -6.3, 8.43], [-7.66, -7.22, 9.76], [-6.38, -4.51, 9.74], [-6.38, -5.42, 11.01], [-7.66, -6.32, 11.01], [-7.66, -3.61, 12.29], [-6.38, -4.51, 12.29], [-6.38, -5.42, 13.56], [-7.66, -6.32, 13.56], [-7.66, -7.22, 14.84], [-6.38, -4.51, 14.84], [-6.38, -5.42, 16.12], [-7.66, -6.32, 16.12], [-7.66, -7.22, 17.37], [-6.38, -4.51, 17.38], [-6.38, -5.43, 18.67], [-7.66, -6.28, 18.64], [-7.63, -7.26, 19.74], [-6.41, -4.51, 19.88], [-7.66, -0.19, 7.41], [-6.38, -0.85, 7.19], [-6.38, -1.81, 8.42], [-7.66, -2.69, 8.43], [-7.66, -3.61, 9.76], [-6.38, -0.9, 9.74], [-6.38, -1.81, 11.01], [-7.66, -2.71, 11.01], [-7.66, 0.0, 12.29], [-6.38, -0.9, 12.29], [-6.38, -1.81, 13.56], [-7.66, -2.71, 13.56], [-7.66, -3.61, 14.84], [-6.38, -0.9, 14.84], [-6.38, -1.81, 16.12], [-7.66, -2.71, 16.12], [-7.66, -3.61, 17.39], [-6.38, -0.9, 17.38], [-6.39, -1.82, 18.68], [-7.67, -2.69, 18.68], [-7.67, -3.68, 19.87], [-6.4, -0.87, 19.88], [-5.11, -3.8, 7.41], [-3.83, -4.46, 7.19], [-3.83, -5.42, 8.42], [-5.11, -6.3, 8.43], [-5.11, -7.22, 9.76], [-3.83, -4.51, 9.74], [-3.83, -5.42, 11.01], [-5.11, -6.32, 11.01], [-5.11, -3.61, 12.29], [-3.83, -4.51, 12.29], [-3.83, -5.42, 13.56], [-5.11, -6.32, 13.56], [-5.11, -7.22, 14.84], [-3.83, -4.51, 14.84], [-3.83, -5.42, 16.12], [-5.11, -6.32, 16.12], [-5.1, -7.23, 17.39], [-3.83, -4.52, 17.39], [-3.84, -5.44, 18.7], [-5.1, -6.33, 18.7], [-5.07, -7.35, 19.88], [-3.87, -4.46, 19.9], [-5.11, -0.19, 7.41], [-3.83, -0.85, 7.19], [-3.83, -1.81, 8.42], [-5.11, -2.69, 8.43], [-5.11, -3.61, 9.76], [-3.83, -0.9, 9.74], [-3.83, -1.81, 11.01], [-5.11, -2.71, 11.01], [-5.11, 0.0, 12.29], [-3.83, -0.9, 12.29], [-3.83, -1.81, 13.56], [-5.11, -2.71, 13.56], [-5.11, -3.61, 14.84], [-3.83, -0.9, 14.84], [-3.83, -1.81, 16.12], [-5.11, -2.71, 16.12], [-5.11, -3.62, 17.38], [-3.83, -0.9, 17.38], [-3.84, -1.82, 18.66], [-5.12, -2.7, 18.67], [-5.15, -3.67, 19.84], [-3.83, -0.91, 19.87], [-7.66, -7.41, 7.41], [-6.38, -8.07, 7.19], [-6.38, -9.03, 8.42], [-7.66, -9.91, 8.43], [-5.11, -0.0, 9.76], [-6.38, -8.13, 9.74], [-6.38, -9.03, 11.01], [-7.66, -9.93, 11.01], [-7.66, -7.22, 12.29], [-6.38, -8.12, 12.29], [-6.38, -9.03, 13.56], [-7.66, -9.93, 13.56], [-5.11, 0.0, 14.84], [-6.38, -8.12, 14.84], [-6.38, -9.03, 16.12], [-7.66, -9.93, 16.12], [-5.1, -0.01, 17.38], [-6.38, -8.13, 17.39], [-6.38, -9.05, 18.69], [-7.65, -9.93, 18.68], [-5.1, -0.12, 19.85], [-6.4, -8.09, 19.91], [-2.55, -3.8, 7.41], [-1.28, -4.46, 7.19], [-8.94, -5.42, 8.42], [-2.55, -6.3, 8.43], [-2.55, -7.22, 9.76], [-1.28, -4.51, 9.74], [-8.94, -5.42, 11.01], [-2.55, -6.32, 11.01], [-2.55, -3.61, 12.29], [-1.28, -4.51, 12.29], [-8.94, -5.42, 13.56], [-2.55, -6.32, 13.56], [-2.55, -7.22, 14.84], [-1.28, -4.51, 14.84], [-1.28, -5.42, 16.12], [-2.55, -6.32, 16.12], [-2.55, -7.23, 17.4], [-1.28, -4.51, 17.39], [-1.29, -5.42, 18.69], [-2.55, -6.31, 18.7], [-2.52, -7.31, 19.92], [-1.31, -4.44, 19.88], [-2.55, -0.19, 7.41], [-1.28, -0.85, 7.19], [-1.28, -1.81, 8.42], [-2.55, -2.69, 8.43], [-2.55, -3.61, 9.76], [-1.28, -0.9, 9.74], [-1.28, -1.81, 11.01], [-2.55, -2.71, 11.01], [-2.55, 0.0, 12.29], [-1.28, -0.9, 12.29], [-1.28, -1.81, 13.56], [-2.55, -2.71, 13.56], [-2.55, -3.61, 14.84], [-1.28, -0.9, 14.84], [-1.28, -1.81, 16.12], [-2.55, -2.71, 16.12], [-2.56, -3.62, 17.38], [-1.28, -0.9, 17.39], [-1.28, -1.81, 18.69], [-2.56, -2.69, 18.67], [-2.58, -3.7, 19.8], [-1.27, -0.85, 19.91], [-5.11, -7.41, 7.41], [-3.83, -8.07, 7.19], [-3.83, -9.03, 8.42], [-5.11, -9.91, 8.43], [-2.55, -0.0, 9.76], [-3.83, -8.13, 9.74], [-3.83, -9.03, 11.01], [-5.11, -9.93, 11.01], [-5.11, -7.22, 12.29], [-3.83, -8.12, 12.29], [-3.83, -9.03, 13.56], [-5.11, -9.93, 13.56], [-2.55, 0.0, 14.84], [-3.83, -8.12, 14.84], [-3.83, -9.03, 16.12], [-5.11, -9.93, 16.12], [-5.11, -10.84, 17.39], [-3.83, -8.13, 17.39], [-3.82, -9.05, 18.68], [-5.11, -9.92, 18.69], [-2.58, -0.08, 19.89], [-3.78, -8.14, 19.89], [-2.55, -7.41, 7.41], [-8.94, -8.07, 7.19], [-8.94, -9.03, 8.42], [-2.55, -9.91, 8.43], [-7.66, -0.0, 9.76], [-8.94, -8.13, 9.74], [-8.94, -9.03, 11.01], [-2.55, -9.93, 11.01], [-2.55, -7.22, 12.29], [-8.94, -8.12, 12.29], [-8.94, -9.03, 13.56], [-2.55, -9.93, 13.56], [-7.66, 0.0, 14.84], [-8.94, -8.12, 14.84], [-8.94, -9.03, 16.12], [-2.55, -9.93, 16.12], [-10.21, -10.84, 17.38], [-8.93, -8.12, 17.39], [-8.91, -9.03, 18.69], [-2.54, -9.91, 18.67], [-7.64, -0.07, 19.82], [-8.86, -8.07, 19.89], [-5.31, -1.04, 32.89], [-3.21, -2.86, 33.11], [-7.34, -9.22, 33.04], [-2.61, -0.16, 33.06], [-8.94, -8.96, 30.92], [-6.76, -10.74, 30.83], [-4.87, -2.64, 30.81], [-6.98, -0.83, 30.83], [-6.49, -2.42, 28.59], [-0.96, -0.62, 28.6], [-8.42, -10.55, 28.6], [-3.72, -1.52, 28.6], [-10.07, -10.34, 26.39], [-5.38, -1.31, 26.38], [-2.64, -0.42, 26.35], [-7.3, -9.44, 26.35], [-4.24, -0.15, 24.11], [-9.01, -9.2, 24.07], [-7.04, -1.08, 24.15], [-4.88, -2.86, 24.13], [-1.07, -0.89, 22.03], [-6.61, -2.62, 21.79], [-3.79, -1.8, 21.83], [-8.44, -10.75, 21.91], [-4.46, -8.26, 32.89], [-10.02, -10.08, 33.11], [-3.93, -5.61, 33.04], [-9.42, -7.38, 33.06], [-5.53, -5.35, 30.92], [-3.35, -7.13, 30.83], [-4.02, -9.86, 30.81], [-6.13, -8.06, 30.83], [-5.64, -9.65, 28.59], [-7.77, -7.84, 28.6], [-5.01, -6.94, 28.6], [-2.87, -8.74, 28.6], [-6.66, -6.73, 26.4], [-4.53, -8.53, 26.39], [-9.41, -7.63, 26.34], [-3.87, -5.82, 26.38], [-3.33, -7.4, 24.15], [-5.55, -5.57, 24.19], [-6.16, -8.32, 24.17], [-4.04, -10.11, 24.16], [-7.8, -8.13, 21.89], [-5.72, -9.89, 21.88], [-3.1, -9.05, 21.82], [-5.03, -7.1, 22.04], [-8.72, -4.65, 32.89], [-6.62, -6.47, 33.11], [-8.19, -2.0, 33.04], [-6.01, -3.77, 33.06], [-2.13, -1.74, 30.92], [-7.61, -3.52, 30.83], [-8.27, -6.25, 30.81], [-2.72, -4.44, 30.83], [-2.24, -6.03, 28.59], [-4.36, -4.23, 28.6], [-1.61, -3.33, 28.6], [-7.12, -5.13, 28.6], [-3.26, -3.11, 26.4], [-8.77, -4.92, 26.35], [-6.02, -4.0, 26.37], [-8.15, -2.21, 26.36], [-7.58, -3.75, 24.12], [-2.2, -2.04, 24.11], [-2.77, -4.72, 24.16], [-8.21, -6.47, 24.07], [-4.32, -4.5, 22.02], [-2.28, -6.33, 21.91], [-7.04, -5.43, 21.82], [-1.56, -3.62, 21.93]], "largest_force_eV_per_A": 0.084}, "run_times": ["structure search with the learned potential PET-MAD and D3 (270 atoms): 1,211 s on 16 vCPUs (AMD EPYC).", "r²SCAN+rVV10 potentials and edges of a bulk crystal in our DFT code (2 atoms): 5 s on 16 vCPUs (AMD EPYC).", "HSE06 band edges of a bulk crystal in our DFT code (2 atoms): 6 s on 16 vCPUs (AMD EPYC).", "r²SCAN+rVV10 relaxation of a slab in our DFT code, 3 runs (72 to 270 atoms): 66 to 2,577 s each on 16 vCPUs (AMD EPYC, Intel Xeon).", "r²SCAN+rVV10 single point of a slab in our DFT code, 3 runs (72 to 270 atoms): 82 to 718 s each on 16 vCPUs (AMD EPYC)."]}